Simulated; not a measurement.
{"film": "amorphous In–Ga–Zn oxide (In:Ga:Zn = 1:4:1)", "defect": "an added O₂ molecule", "series": "O₂ molecules in amorphous In–Ga–Zn oxide (In:Ga:Zn = 1:4:1), from site to site", "method": "Plane-wave PAW DFT in our DFT code, at the one k-point (¼, ¼, ¼) and at the film's own fixed lattice. r²SCAN found the structures, with the middle of a smooth cutoff at 330 eV in the searches and then at 540 eV. HSE06, DD-PBE0 and HISS are single points at those structures, at 510 eV. DD-PBE0 has 1/ε∞ = 0.294 of exact exchange, by the film's calculated ε∞, and HISS is a double range-separated hybrid. An even number of electrons was relaxed without spin, and then tested for a lower magnetic state in r²SCAN, but not in the hybrids. \"HSE06, relaxed\" is no single point, but has each structure converged again in HSE06. At each charge DFT relaxed starting structures about the site. Where a first round of those gave a form of the wanted sort, with an even number of electrons, a learned potential proposed more. The lowest form of that sort was taken, which needn't be the lowest in the cell. Where hops were searched, it then settled, step by step, into any lower minimum that it reaches with its charge kept, either over less than 0.2 eV or, if that minimum is no hop away, by a way no higher than its lowest hop. The film wasn't annealed about it. The two added O stay bonded: as a molecule at 0, a superoxide at −1 and a peroxide at −2. Unlike other even forms, the molecule was relaxed with spin, as a triplet, and has to keep at least 1.4 of its spin of 2 on its own atoms. Two separate added O may lie lower, and so may the charge −4, as two oxide ions. The first starts lay within about 3.5 Å of the chosen O, and were followed wherever they relaxed to. No dispersion correction was added, which would lower a molecule's energy in the film. Its turning and rattling are treated as harmonic vibrations, which is crude in a wide void. A hop moves the defect by over 1.5 Å, or changes which anions are bonded to each other. It keeps its charge all the way, and in r²SCAN has a barrier back of at least 0.15 eV. Ways on which the charge leaves for a band weren't aimed at, and don't count. A hop may only cross the void that it's in, and leaving that can take several times as much, so the lowest doesn't show how mobile it is. It starts beside its cell's widest void, so the barriers to leaving that are probably higher than those between narrower places. Only the triplet's moves to other voids were aimed at, and at most sites only to those in which the molecule has at least 1.6 of its spin. That shuts out narrow voids, and any where it shares its spin with the film's O. A way counts if it keeps 1.4 at every minimum, though it may have less at a saddle. Splitting, or bonding to the film's O as a singlet, may be easier. A hop's barrier is r²SCAN's highest saddle over the start, with no zero-point energy or correction for images. Where it has several, those within 0.1 eV of that one were tested too, and some lower ones, as where its prefactor is large. Its rate adds the waiting time over any of them that lengthens the wait by a quarter or more in some method. An untested one may still be the slowest. A rate is along that one way, and counts no time in any minimum but the start. A hop's end may fall further. A single hop may be undone, so these aren't the activation energies of diffusion. Climbing-image nudged elastic bands (NEBs) ran towards the likeliest neighbouring minima. A saddle was sought at each hump, and any that converged was relaxed down both sides, until saddles, or NEBs with no hump, joined the two ends, or a few rounds had run. The lowest hops found are given, with each sort of end in turn. Rates are from harmonic transition-state theory with quantum modes and no thermal expansion, times Skodje and Truhlar's tunnelling factor for a parabolic barrier. A prefactor is one saddle's rate divided by exp(−barrier/kT), so it includes the zero-point energy, which the barrier leaves out. Every method's rate has r²SCAN's prefactor, in which any other mode within 15 cm⁻¹ of zero counts as 15. The modes are the whole cell's, at the lower cutoff. Structures and charges are r²SCAN's. A way that was still unjoined after a few rounds of NEBs was dropped, unless those put it under every joined hop, in which case more were run. In, Ga and Zn count as bonded to O, F or N within 2.65, 2.35 and 2.5 Å, and to Cl within 0.35 more. Two anions are bonded within 2.1 Å, or 2.3 with Cl. A metal's count of O leaves out an added O₂. Its bond to O is broken or made if it passes that length by 0.15 Å on both sides.", "film's_making": "The film is modelled by 8 cubic, periodic and stoichiometric cells of 174 atoms, with no surface and no hydrogen of their own. A learned potential cooled each from a melt, at 10 K/ps from 1,900 to 700 K, at no pressure. r²SCAN relaxed the cells to zero pressure, though a cube keeps a shear stress of about 1 GPa, and aged them: it put a vacancy (neutral, and +2) or a proton at each O, or a hydride beside each metal atom, relaxed, undid that and relaxed again, and kept any form that was over 0.04 eV lower with no O–O or metal–metal bond. A wider search can still find lower ones. A sputtered or ALD film isn't made so, and its structure may differ.", "known_errors": "At 14 sites of seven such defects in two compositions, r²SCAN's search was repeated with about twice the starts and paths. Two, of F and Cl in an O's place, found lower starts and hadn't ended. Of the others' 14 lowest barriers, eight stayed within 0.05 eV, and six fell, by 3 to 23%, so a lower hop is often missed. Converged again in cells four times as large, in r²SCAN at the lower cutoff, 13 barriers moved by 0.06 eV (root mean square; 4% of their mean), and one of them by about 20%. Another, which moves 26 atoms, didn't converge there. At the same structures, 94 r²SCAN barriers, none of them O₂'s, differed in VASP by 0.05 eV (root mean square; 4% of their mean), and the oxide ion's by 9%. Against the RPA at the same structures, 131 barriers of F, Cl, N₂ and the oxide ion differed by 8% in r²SCAN, 4% in HSE06, 5% in DD-PBE0 and 14% in HISS (root mean squares, over their mean of 1.3 eV). These defects' prefactors weren't tested, and nor was the harmonic approximation.", "lab_check": "We know of no measured barrier or rate that is surely this defect's, so these values are unchecked.", "cell": {"atoms": "In12 Ga48 Zn12 O102", "side_Å": 12.82, "film's_density_g/cm³": 5.53}, "site": "cell 2, site 144, an O that was chosen beside its cell's widest void", "charges": [{"charge": "0", "start": {"it_is": "a triplet O₂ molecule", "bonds": ["O–O at 1.204 Å"], "its_anions": [{"atom": "O", "its_metals_(and_how_many_O_each_has)": "none", "Bader_charge_e": -0.11, "spin": 0.88}, {"atom": "O", "its_metals_(and_how_many_O_each_has)": "none", "Bader_charge_e": 0.0, "spin": 0.95}]}, "other_charges'_lowest_forms,_with_electrons_at_the_conduction_edge": {"−1": {"away_Å": 0.9, "over_this_start,_with_that_move_but_no_barrier_eV": {"r²SCAN": -0.69, "HSE06": -0.93, "DD-PBE0": -1.42, "HISS": -1.41, "HSE06, relaxed": -0.96}}, "−2": {"away_Å": 0.9, "over_this_start,_with_that_move_but_no_barrier_eV": {"r²SCAN": -0.97, "HSE06": -1.41, "DD-PBE0": -2.35, "HISS": -2.27, "HSE06, relaxed": -1.47}}}, "search": "12 relaxations at neighbouring places, 6 NEBs and 4 saddles, some of which may be the same", "hops": [{"hop": "O₂ moves to another place", "its_move_Å": 3.84, "saddles_on_the_way": 1, "film's_change": {"furthest_move": "O by 3.94 Å", "move_over_0.5_Å": "3 O, 1 Zn and 1 In", "bonds_broken": "1 Zn–O", "bonds_made": "1 Ga–O and 1 Zn–O"}, "saddle": {"its_unstable_mode_moves_most": "O", "bonds": ["O–O at 1.221 Å"], "its_anions": [{"atom": "O", "its_metals_(and_how_many_O_each_has)": "none", "Bader_charge_e": -0.02, "spin": 0.93}, {"atom": "O", "its_metals_(and_how_many_O_each_has)": "Zn at 2.19 Å (4 O)", "Bader_charge_e": -0.13, "spin": 0.82}], "atoms_within_3.5_Å_of_the_moving_O_xyz": "O 0.00 0.00 0.00; O 1.01 0.64 0.22; O -0.94 2.13 -0.09; Ga 0.50 -1.33 1.92; O -1.21 -1.69 1.40; O 0.76 -1.11 -2.12; O 1.53 -2.10 0.59; Zn 0.72 2.48 -0.93; O 0.59 0.27 2.83; Ga 2.34 -1.50 -1.07; O 1.51 1.53 -2.36; O 3.31 -0.12 0.05; Ga 0.50 0.36 -3.38; Ga -1.69 2.63 1.44; O -1.20 1.15 -3.06", "imaginary_wavenumber_cm⁻¹": 104}, "end": {"it_is": "a triplet O₂ molecule", "bonds": ["O–O at 1.214 Å"], "its_anions": [{"atom": "O", "its_metals_(and_how_many_O_each_has)": "Zn at 2.49 Å (4 O)", "Bader_charge_e": -0.06, "spin": 0.89}, {"atom": "O", "its_metals_(and_how_many_O_each_has)": "Ga at 2.35 Å (4 O)", "Bader_charge_e": -0.07, "spin": 0.89}]}, "end_over_the_start_eV": {"r²SCAN": 1.33, "HSE06": 1.41, "DD-PBE0": 1.4, "HISS": 1.45, "HSE06, relaxed": 1.4}, "barrier_eV": {"r²SCAN": 1.65, "HSE06": 1.71, "DD-PBE0": 1.69, "HISS": 1.71, "HSE06, relaxed": 1.71}, "barrier's_range_across_methods": {"eV": 0.06, "percent_of_their_mean": 4}, "zero-point_change_eV": 0.04, "rates": {"100 °C": {"prefactor_THz": 1.1, "log10_of_the_rate_per_second": {"r²SCAN": -10.2, "HSE06": -11.1, "DD-PBE0": -10.8, "HISS": -11.0, "HSE06, relaxed": -11.0}, "range_in_decades": 0.8}, "250 °C": {"prefactor_THz": 1.4, "log10_of_the_rate_per_second": {"r²SCAN": -3.8, "HSE06": -4.4, "DD-PBE0": -4.2, "HISS": -4.3, "HSE06, relaxed": -4.3}, "range_in_decades": 0.6}, "400 °C": {"prefactor_THz": 1.5, "log10_of_the_rate_per_second": {"r²SCAN": -0.2, "HSE06": -0.6, "DD-PBE0": -0.5, "HISS": -0.6, "HSE06, relaxed": -0.6}, "range_in_decades": 0.5}}}], "barriers_of_the_other_hops_that_were_found,_in_r²SCAN_at_the_lower_cutoff_eV": [2.19, 2.44], "notes": ["In r²SCAN, HSE06, DD-PBE0, HISS and relaxed HSE06, another charge's lowest form lies under the top of every hop that was found, so it may sooner change its charge in a film that has free electrons. Doing so in place may take more."]}], "note_on_the_runs": "A run of rough relaxations has up to four, with the time of all and the steps of the longest.", "run_times": ["rough r²SCAN relaxations of a search, in our DFT code, 3 runs (176 atoms): 955 to 1,301 s each on 8 vCPUs (AMD EPYC 9755).", "rough r²SCAN bands, with their saddles and descents, in our DFT code, 6 runs (176 atoms): 745 to 4,543 s each on 8 vCPUs (AMD EPYC, AMD EPYC 9755).", "r²SCAN saddle search and single point, in our DFT code (176 atoms): 918 s on 16 vCPUs (AMD EPYC 9755).", "single points in HSE06, DD-PBE0, HISS, with the search for lower states, in our DFT code (176 atoms): 4,555 s on 32 vCPUs (Intel Xeon).", "HSE06 saddle search and single point, in our DFT code (176 atoms): 78 s on one H100.", "r²SCAN relaxation and single point, in our DFT code (176 atoms): 651 s on 16 vCPUs (Intel Xeon 6975P-C).", "single points in HSE06, DD-PBE0, HISS, with the search for lower states, in our DFT code (176 atoms): 237 s on one H100.", "HSE06 relaxation and single point, in our DFT code (176 atoms): 84 s on one H100.", "the whole cell's rough r²SCAN force constants, by finite differences, in our DFT code, 2 runs (176 atoms): 314 to 319 s each on one H100."]}